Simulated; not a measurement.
{"material": "Fddd Ag₂SO₄(011) on C2/m Gd₃BiO₃(100)", "family": "junctions of semiconductors and insulators", "design": {"substrate": "Gd3BiO3", "film": "Ag2SO4", "fit": 1}, "method": "One abrupt interface between two stoichiometric slabs in vacuum, at 0 K, with the film strained to the substrate. Indices are on the axes of each space group's standard setting. Each crystal was relaxed beforehand in r²SCAN+rVV10 in VASP. The learned potential PET-MAD ranked its faces and endings, and with D3 chose the arrangement, and but for magnetic metals and some other magnets set the film's thinning and inner displacements and each slab's far face, which DFT holds as they are. r²SCAN+rVV10 in our DFT code (PAW, 480 eV, dipole correction) relaxed up to 6 Å on each side of the interface, and the same atoms of each slab alone, for up to three pairs of endings. The values are those of the pair with the highest work of separation less the cost of its two cuts, which is the potential's less what the bare slabs gain in DFT. Band edges are those of the unstrained bulk crystals in HSE06, plus any spin–orbit shift from r²SCAN in VASP, lined up by the atoms' potentials in each slab's middle, and followed to the interface along any field there.", "check_against_measurements": {"summary": "The valence offsets were compared with published measurements on 103 pairs, whatever face was measured, and the conduction offsets on 40, many of them derived from measured gaps. They were 0.91 and 0.93 eV off (root mean square). Half of the valence offsets were within 0.38 eV, but 19 missed by over 1 eV, and the worst by 3.9 eV. Sorted afterwards, those with a face that is said to be made neutral by a partly filled plane, or with a warning of a field, did no better than predicting no change, and those with a gap of over 6 eV were about 1.2 eV off. The work and the dipole are unchecked. About a fifth of the library was added after this comparison: most of its magnets, ordered alloys and semimetals, every crystal of over 24 atoms, and those with Pr, Nd or a noble gas.", "properties": {"valence offset": {"bar": "missed, with a mean error in a change of 0.92 eV, against a bar of 0.35 and 1.76 for predicting no change", "least_change_taken_as_resolved": "0.95 eV"}, "conduction offset": {"bar": "missed, with a mean error in a change of 0.70 eV, against a bar of 0.35 and 1.42 for predicting no change", "least_change_taken_as_resolved": "0.95 eV"}}}, "known_limit": "Where our DFT code holds a lanthanide's 4f shell in the core, it uses pslibrary's PAW files with an added f projector. That projector was set by agreement with VASP, so a repeat in VASP isn't wholly independent. Our DFT code often warns that a k-mesh, which is shifted off Γ, lacks the crystal's symmetry. For 107 bulk crystals with that warning, the HSE06 gaps were within 0.1 eV of VASP's. Its effect on the slabs is untested.", "warnings": ["Spin–orbit coupling may close or invert Gd₃BiO₃'s gap, which these edges don't allow for, so they may be out by a few tenths of an eV.", "The 4f electrons of Gd are held in the core, as for a trivalent atom, by pslibrary's PAW files with an added f projector that was set by agreement with VASP.", "Nothing tests how far the two crystals would react in time, or whether this interface could be grown. Other faces, endings or oxygen contents can give very different values."], "caution": "Some of these results are doubtful; see the notes after them.", "substrate": {"formula": "Gd3BiO3", "space_group": "C2/m", "lattice_lengths_A": [13.196, 3.935, 11.794], "face": "(100)", "cells_in_the_ending": 1, "outer_planes_before_relaxing": "O, Gd₂Bi at 0.7 Å, GdO at 1.1 Å, O at 1.5 Å", "on_the_relaxed_bare_face": "each element's outermost atom lies at a depth of 0.0 Å for O, 0.4 Å for Bi and 0.7 Å for Gd", "hse06_gap_eV": 0.62, "r2scan_rvv10_gap_without_spin_orbit_coupling_eV": 0.48, "spin_orbit_coupling_included": true, "bare_ionisation_energy_eV": 2.56, "bare_electron_affinity_eV": 1.94}, "film": {"formula": "Ag2SO4", "space_group": "Fddd", "lattice_lengths_A": [5.774, 10.155, 12.617], "face": "(011)", "cells_in_the_ending": 1, "outer_planes_before_relaxing": "Ag₂O₂, S₂O₄ at 1.4 Å, Ag₂O₂ at 2.8 Å", "on_the_relaxed_bare_face": "each element's outermost atom lies at a depth of 0.0 Å for O, 0.4 Å for Ag and 1.2 Å for S", "note": "The lattice lengths are the unstrained crystal's, and the bare levels the strained film's.", "hse06_gap_eV": 3.16, "r2scan_rvv10_gap_without_spin_orbit_coupling_eV": 1.77, "spin_orbit_coupling_included": true, "bare_ionisation_energy_eV": 7.05, "bare_electron_affinity_eV": 3.89}, "fit": "2 cells of Ag₂SO₄(011) on 2 of Gd₃BiO₃(100), with [01-1] along [010], in 92.8 Å² and 252 atoms; the film is strained by +2.1% and −2.8% in the plane and +0.7% along its normal", "values": {"valence_offset_eV": -2.93, "conduction_offset_eV": -0.39, "work_of_separation_J_per_m2": 1.66, "shortest_distance_across_A": 2.29, "interface_dipole_eV": 1.56, "alignment": "staggered (type II), with the lower conduction edge in Ag₂SO₄ and the higher valence edge in Gd₃BiO₃"}, "standard_errors": {"valence_offset_eV": 0.2, "conduction_offset_eV": 0.2, "interface_dipole_eV": 0.2}, "definitions": {"valence_offset_eV": "The film's valence edge less the substrate's.", "conduction_offset_eV": "The film's conduction edge less the substrate's.", "work_of_separation_J_per_m2": "The energy to part the interface into two relaxed slabs, with the film still strained.", "shortest_distance_across_A": "The shortest distance between an atom of the substrate and one of the film.", "interface_dipole_eV": "How far joining raises the film's levels against the substrate's, from where a common vacuum level puts them.", "standard_errors": "Rough allowances for tied endings, a field in a slab, charge in r²SCAN's bands or a semimetal's gap on the k-mesh. They aren't statistical, and leave out the method's own error."}, "search": ["the learned potential PET-MAD, with D3's dispersion, relaxed 32 placings, and has a work of separation of 1.75 J/m² for this one", "Gd₃BiO₃ ends, before relaxing and in one cell of its face, in O, Gd₂Bi at 0.7 Å, GdO at 1.1 Å, O at 1.5 Å", "Ag₂SO₄ ends, before relaxing and in one cell of its face, in Ag₂O₂, S₂O₄ at 1.4 Å, Ag₂O₂ at 2.8 Å", "the potential has no spin, and was given Y in place of Gd"], "other_endings": [], "bonding": "shortest distance across 2.29 Å (Ag–O, the film's atom first); contacts within 1.17 times their covalent radii and 0.7 Å of both atoms' shortest: Ag–O 2.2 per nm² at 2.29–2.36 Å, O–Gd 7.5 per nm² at 2.33–2.76 Å, Ag–Bi 4.3 per nm² at 2.75–2.95 Å, Ag–Gd 1.1 per nm² at 3.05 Å, S–Gd 1.1 per nm² at 3.05 Å", "structure": {"cell_A": [[7.869, 0.0, 0.0], [0.0, 11.794, 0.0], [0.0, 0.0, 56.0]], "symbols": "O Bi Gd Gd Gd O O O O Gd Gd Gd Bi O O Bi Gd Gd Gd O O O O Gd Gd Gd Bi O O Bi Gd Gd Gd O O O O Gd Gd Gd Bi O O Bi Gd Gd Gd O O O O Gd Gd Gd Bi O O Bi Gd Gd Gd O O O O Gd Gd Gd Bi O O Bi Gd Gd Gd O O O O Gd Gd Gd Bi O O Bi Gd Gd Gd O O O O Gd Gd Gd Bi O O Bi Gd Gd Gd O O O O Gd Gd Gd Bi O Ag Ag O O O O S S O O O O Ag Ag Ag Ag O O O O S S O O O O Ag Ag Ag Ag O O O O S S O O O O Ag Ag Ag Ag O O O O S S O O O O Ag Ag Ag Ag O O O O S S O O O O Ag Ag Ag Ag O O O O S S O O O O Ag Ag Ag Ag O O O O S S O O O O Ag Ag Ag Ag O O O O S S O O O O Ag Ag Ag Ag O O O O S S O O O O Ag Ag Ag Ag O O O O S S O O O O Ag Ag", "substrate_atoms": 112, "positions_from_the_learned_potential_A": [[3.93, 2.96, 7.35], [1.96, 8.06, 7.57], [7.87, 5.14, 7.98], [7.87, 10.63, 8.03], [1.97, 2.32, 8.16], [1.96, 11.75, 8.31], [1.97, 4.48, 8.68], [3.93, 5.83, 10.08], [7.87, 10.35, 10.24], [7.87, 7.99, 10.39], [1.96, 11.49, 10.72], [1.97, 5.07, 10.87], [0.0, 2.2, 10.85], [1.97, 7.56, 11.45], [1.97, 11.38, 12.92], [3.93, 4.95, 13.58], [1.97, 2.1, 13.6], [1.97, 7.51, 13.69], [0.0, 10.92, 13.96], [3.93, 8.6, 14.05], [0.0, 1.31, 14.38], [1.97, 2.69, 15.79], [1.97, 7.19, 16.12], [1.97, 4.87, 16.21], [3.93, 8.28, 16.49], [3.93, 1.89, 16.58], [1.97, 10.84, 16.59], [0.0, 4.41, 17.25], [3.93, 8.22, 18.71], [1.97, 1.79, 19.37], [0.0, 10.74, 19.39], [0.0, 4.35, 19.48], [1.97, 7.76, 19.75], [1.97, 5.45, 19.84], [1.97, 9.94, 20.18], [3.93, 11.33, 21.58], [0.0, 4.03, 21.92], [0.0, 1.71, 22.01], [1.97, 5.12, 22.28], [1.97, 10.53, 22.37], [0.0, 7.68, 22.39], [1.97, 1.25, 23.05], [1.96, 5.06, 24.49], [3.94, 10.37, 25.16], [1.96, 7.52, 25.25], [1.96, 1.14, 25.27], [7.86, 4.58, 25.51], [3.94, 2.28, 25.65], [7.87, 6.73, 25.98], [1.96, 8.13, 27.39], [1.99, 0.83, 27.55], [2.0, 10.3, 27.98], [3.93, 1.88, 27.96], [3.95, 7.37, 28.17], [1.93, 4.51, 28.11], [0.02, 9.74, 28.74], [7.87, 2.96, 7.35], [5.9, 8.06, 7.57], [3.93, 5.14, 7.98], [3.93, 10.63, 8.03], [5.9, 2.32, 8.16], [5.9, 11.75, 8.31], [5.9, 4.48, 8.68], [7.87, 5.83, 10.08], [3.93, 10.35, 10.24], [3.93, 7.99, 10.39], [5.9, 11.49, 10.72], [5.9, 5.07, 10.87], [3.93, 2.2, 10.85], [5.9, 7.56, 11.45], [5.9, 11.38, 12.92], [7.87, 4.95, 13.58], [5.9, 2.1, 13.6], [5.9, 7.51, 13.69], [3.93, 10.92, 13.96], [7.87, 8.6, 14.05], [3.93, 1.31, 14.38], [5.9, 2.69, 15.79], [5.9, 7.19, 16.12], [5.9, 4.87, 16.21], [7.87, 8.28, 16.49], [7.87, 1.89, 16.58], [5.9, 10.84, 16.59], [3.93, 4.41, 17.25], [7.87, 8.22, 18.71], [5.9, 1.79, 19.37], [3.93, 10.74, 19.39], [3.93, 4.35, 19.48], [5.9, 7.76, 19.75], [5.9, 5.45, 19.84], [5.9, 9.94, 20.18], [7.87, 11.33, 21.58], [3.93, 4.03, 21.92], [3.93, 1.71, 22.01], [5.9, 5.12, 22.28], [5.9, 10.53, 22.37], [3.93, 7.68, 22.39], [5.9, 1.25, 23.05], [5.91, 5.05, 24.48], [0.01, 10.36, 25.15], [5.91, 7.54, 25.28], [5.91, 1.14, 25.27], [3.95, 4.59, 25.49], [0.01, 2.27, 25.66], [3.94, 6.74, 25.96], [5.91, 8.14, 27.43], [5.93, 0.83, 27.55], [5.86, 10.32, 28.06], [7.86, 1.9, 28.02], [0.02, 7.48, 28.19], [5.88, 4.49, 28.13], [3.9, 9.53, 28.72], [1.94, 9.17, 48.28], [5.88, 4.96, 48.28], [1.21, 7.14, 48.64], [5.15, 6.99, 48.65], [6.52, 8.79, 47.73], [2.58, 5.34, 47.72], [1.39, 6.23, 47.51], [5.33, 7.91, 47.51], [0.2, 5.35, 47.34], [4.14, 8.78, 47.34], [5.52, 7.14, 46.24], [1.58, 7.0, 46.23], [4.18, 5.01, 45.97], [0.24, 9.12, 45.97], [7.3, 6.3, 44.94], [3.36, 7.79, 44.95], [6.04, 10.11, 44.67], [2.1, 9.9, 44.66], [3.44, 5.68, 43.57], [7.33, 8.4, 43.58], [6.14, 9.26, 43.45], [2.22, 4.84, 43.44], [4.92, 8.43, 43.32], [1.03, 5.71, 43.31], [2.31, 9.89, 42.23], [6.26, 10.11, 42.23], [1.12, 7.78, 42.02], [5.06, 6.35, 42.02], [4.15, 9.28, 40.88], [0.2, 4.8, 40.89], [2.96, 7.17, 40.68], [6.88, 6.95, 40.67], [0.35, 8.63, 39.59], [4.24, 5.45, 39.6], [3.04, 6.32, 39.47], [7.0, 7.79, 39.46], [1.82, 5.48, 39.34], [5.8, 8.66, 39.33], [7.08, 6.94, 38.25], [3.16, 7.16, 38.25], [5.9, 4.83, 38.04], [1.97, 9.3, 38.04], [1.05, 6.34, 36.9], [4.98, 7.75, 36.91], [7.73, 10.12, 36.7], [3.78, 9.9, 36.69], [5.13, 5.68, 35.61], [1.15, 8.4, 35.61], [7.82, 9.26, 35.49], [3.9, 4.84, 35.48], [6.6, 8.43, 35.36], [2.71, 5.71, 35.35], [4.0, 9.9, 34.24], [0.08, 10.12, 34.26], [3.0, 7.75, 34.23], [7.08, 6.4, 34.28], [6.0, 9.71, 32.98], [1.85, 4.8, 32.91], [4.83, 7.5, 32.68], [1.08, 7.1, 32.68], [1.73, 9.12, 31.5], [6.24, 5.7, 31.84], [4.97, 6.43, 31.66], [0.82, 7.93, 31.5], [3.83, 5.5, 31.81], [7.29, 8.39, 31.43], [1.12, 7.16, 30.25], [4.9, 7.07, 30.3], [7.77, 10.8, 30.94], [4.02, 9.27, 31.09], [1.94, 3.28, 48.28], [5.88, 10.86, 48.28], [1.21, 1.25, 48.64], [5.15, 1.09, 48.65], [6.52, 2.9, 47.73], [2.58, 11.24, 47.72], [1.39, 0.33, 47.51], [5.33, 2.01, 47.51], [0.2, 11.25, 47.34], [4.14, 2.89, 47.34], [5.52, 1.24, 46.24], [1.58, 1.1, 46.23], [4.18, 10.9, 45.97], [0.24, 3.22, 45.97], [7.3, 0.4, 44.94], [3.36, 1.9, 44.95], [6.04, 4.22, 44.67], [2.1, 4.0, 44.66], [3.44, 11.58, 43.57], [7.33, 2.5, 43.58], [6.14, 3.37, 43.45], [2.22, 10.74, 43.44], [4.92, 2.54, 43.32], [1.03, 11.61, 43.31], [2.31, 3.99, 42.23], [6.26, 4.21, 42.23], [1.12, 1.88, 42.02], [5.06, 0.46, 42.02], [4.15, 3.39, 40.88], [0.2, 10.7, 40.89], [2.96, 1.28, 40.68], [6.88, 1.05, 40.67], [0.35, 2.73, 39.59], [4.24, 11.35, 39.6], [3.04, 0.42, 39.47], [7.0, 1.9, 39.46], [1.82, 11.38, 39.34], [5.8, 2.76, 39.33], [7.08, 1.04, 38.25], [3.16, 1.26, 38.25], [5.9, 10.72, 38.04], [1.97, 3.4, 38.04], [1.05, 0.44, 36.9], [4.98, 1.85, 36.91], [7.73, 4.22, 36.7], [3.78, 4.0, 36.69], [5.13, 11.58, 35.61], [1.15, 2.5, 35.61], [7.82, 3.37, 35.49], [3.9, 10.74, 35.48], [6.6, 2.54, 35.36], [2.71, 11.61, 35.35], [3.97, 3.97, 34.26], [0.05, 4.2, 34.25], [3.02, 1.83, 34.1], [6.64, 0.54, 34.03], [5.74, 3.33, 32.98], [2.11, 10.96, 32.98], [4.71, 0.61, 32.29], [0.47, 0.87, 32.47], [2.08, 2.52, 31.73], [5.53, 11.3, 30.27], [4.48, 0.43, 30.86], [0.73, 1.98, 31.5], [3.13, 11.68, 30.56], [7.57, 3.02, 31.64], [0.61, 1.39, 30.12], [4.65, 1.73, 30.13], [7.83, 4.86, 30.13], [3.77, 4.03, 30.1]], "relaxed_positions_A": [[3.93, 2.96, 7.35], [1.96, 8.06, 7.57], [7.87, 5.14, 7.98], [7.87, 10.63, 8.03], [1.97, 2.32, 8.16], [1.96, 11.75, 8.31], [1.97, 4.48, 8.68], [3.93, 5.83, 10.08], [7.87, 10.35, 10.24], [7.87, 7.99, 10.39], [1.96, 11.49, 10.72], [1.97, 5.07, 10.87], [0.0, 2.2, 10.85], [1.97, 7.56, 11.45], [1.97, 11.38, 12.92], [3.93, 4.95, 13.58], [1.97, 2.1, 13.6], [1.97, 7.51, 13.69], [0.0, 10.92, 13.96], [3.93, 8.6, 14.05], [0.0, 1.31, 14.38], [1.97, 2.69, 15.79], [1.97, 7.19, 16.12], [1.97, 4.87, 16.21], [3.93, 8.28, 16.49], [3.93, 1.89, 16.58], [1.97, 10.84, 16.59], [0.0, 4.41, 17.25], [3.93, 8.22, 18.71], [1.97, 1.79, 19.37], [0.0, 10.74, 19.39], [0.0, 4.35, 19.48], [1.97, 7.76, 19.75], [1.97, 5.45, 19.84], [1.97, 9.94, 20.18], [3.93, 11.33, 21.58], [0.0, 4.03, 21.92], [0.0, 1.71, 22.01], [1.97, 5.12, 22.28], [1.97, 10.53, 22.37], [0.0, 7.68, 22.39], [1.97, 1.25, 23.05], [1.96, 5.02, 24.51], [3.93, 10.39, 25.22], [1.97, 7.62, 25.24], [1.93, 1.13, 25.3], [7.86, 4.59, 25.51], [3.92, 2.27, 25.73], [7.88, 6.76, 26.01], [1.97, 8.18, 27.42], [1.89, 0.88, 27.56], [2.05, 10.37, 28.05], [3.9, 1.89, 28.06], [3.95, 7.34, 28.21], [1.92, 4.53, 28.15], [0.04, 9.76, 28.82], [7.87, 2.96, 7.35], [5.9, 8.06, 7.57], [3.93, 5.14, 7.98], [3.93, 10.63, 8.03], [5.9, 2.32, 8.16], [5.9, 11.75, 8.31], [5.9, 4.48, 8.68], [7.87, 5.83, 10.08], [3.93, 10.35, 10.24], [3.93, 7.99, 10.39], [5.9, 11.49, 10.72], [5.9, 5.07, 10.87], [3.93, 2.2, 10.85], [5.9, 7.56, 11.45], [5.9, 11.38, 12.92], [7.87, 4.95, 13.58], [5.9, 2.1, 13.6], [5.9, 7.51, 13.69], [3.93, 10.92, 13.96], [7.87, 8.6, 14.05], [3.93, 1.31, 14.38], [5.9, 2.69, 15.79], [5.9, 7.19, 16.12], [5.9, 4.87, 16.21], [7.87, 8.28, 16.49], [7.87, 1.89, 16.58], [5.9, 10.84, 16.59], [3.93, 4.41, 17.25], [7.87, 8.22, 18.71], [5.9, 1.79, 19.37], [3.93, 10.74, 19.39], [3.93, 4.35, 19.48], [5.9, 7.76, 19.75], [5.9, 5.45, 19.84], [5.9, 9.94, 20.18], [7.87, 11.33, 21.58], [3.93, 4.03, 21.92], [3.93, 1.71, 22.01], [5.9, 5.12, 22.28], [5.9, 10.53, 22.37], [3.93, 7.68, 22.39], [5.9, 1.25, 23.05], [5.9, 5.04, 24.5], [-0.01, 10.38, 25.19], [5.91, 7.61, 25.25], [5.89, 1.12, 25.31], [3.94, 4.6, 25.51], [-0.03, 2.28, 25.7], [3.94, 6.77, 25.98], [5.92, 8.15, 27.44], [5.89, 0.85, 27.62], [5.88, 10.33, 28.04], [7.83, 1.93, 28.09], [0.04, 7.47, 28.22], [5.86, 4.52, 28.16], [3.94, 9.5, 28.82], [1.99, 9.17, 48.32], [5.93, 4.96, 48.33], [1.26, 7.14, 48.68], [5.2, 6.99, 48.69], [6.57, 8.79, 47.77], [2.64, 5.34, 47.77], [1.45, 6.22, 47.55], [5.38, 7.9, 47.56], [0.26, 5.35, 47.38], [4.19, 8.78, 47.39], [5.58, 7.14, 46.28], [1.63, 6.99, 46.28], [4.23, 5.0, 46.02], [0.29, 9.11, 46.01], [7.35, 6.3, 44.99], [3.41, 7.79, 44.99], [6.1, 10.11, 44.71], [2.16, 9.89, 44.7], [3.5, 5.67, 43.62], [7.39, 8.39, 43.62], [6.19, 9.26, 43.49], [2.28, 4.84, 43.49], [4.97, 8.43, 43.36], [1.08, 5.71, 43.35], [2.36, 9.88, 42.27], [6.31, 10.1, 42.28], [1.18, 7.77, 42.07], [5.12, 6.35, 42.06], [4.2, 9.28, 40.93], [0.26, 4.8, 40.93], [3.01, 7.17, 40.72], [6.93, 6.94, 40.72], [0.41, 8.62, 39.63], [4.29, 5.44, 39.64], [3.1, 6.31, 39.51], [7.05, 7.79, 39.5], [1.88, 5.48, 39.38], [5.86, 8.66, 39.37], [7.14, 6.94, 38.29], [3.22, 7.16, 38.3], [5.95, 4.82, 38.09], [2.02, 9.3, 38.08], [1.11, 6.33, 36.95], [5.03, 7.75, 36.95], [7.79, 10.12, 36.74], [3.84, 9.89, 36.74], [5.18, 5.67, 35.65], [1.2, 8.39, 35.66], [7.87, 9.26, 35.53], [3.96, 4.84, 35.52], [6.65, 8.43, 35.4], [2.76, 5.71, 35.39], [4.06, 9.9, 34.3], [0.13, 10.12, 34.32], [3.03, 7.75, 34.22], [7.09, 6.41, 34.27], [6.07, 9.83, 33.0], [1.87, 4.72, 32.85], [4.91, 7.56, 32.76], [1.12, 7.02, 32.75], [1.85, 9.05, 31.65], [6.27, 5.71, 31.96], [5.02, 6.48, 31.75], [0.9, 7.89, 31.58], [3.86, 5.57, 31.9], [7.39, 8.39, 31.53], [1.2, 7.15, 30.32], [4.99, 7.08, 30.38], [7.88, 10.78, 30.95], [4.11, 9.34, 31.11], [1.99, 3.27, 48.32], [5.93, 10.86, 48.33], [1.26, 1.24, 48.68], [5.2, 1.09, 48.69], [6.57, 2.89, 47.77], [2.64, 11.24, 47.77], [1.45, 0.32, 47.55], [5.38, 2.01, 47.56], [0.26, 11.24, 47.38], [4.19, 2.88, 47.39], [5.58, 1.24, 46.28], [1.63, 1.1, 46.28], [4.23, 10.9, 46.02], [0.29, 3.22, 46.01], [7.35, 0.4, 44.99], [3.41, 1.89, 44.99], [6.1, 4.21, 44.71], [2.16, 4.0, 44.7], [3.5, 11.57, 43.62], [7.39, 2.5, 43.62], [6.19, 3.36, 43.49], [2.28, 10.74, 43.49], [4.97, 2.53, 43.36], [1.08, 11.6, 43.35], [2.36, 3.99, 42.27], [6.31, 4.21, 42.28], [1.18, 1.87, 42.07], [5.12, 0.45, 42.06], [4.2, 3.38, 40.93], [0.26, 10.7, 40.93], [3.01, 1.27, 40.72], [6.93, 1.05, 40.72], [0.41, 2.73, 39.63], [4.29, 11.34, 39.64], [3.1, 0.41, 39.51], [7.05, 1.89, 39.5], [1.88, 11.38, 39.38], [5.86, 2.76, 39.37], [7.14, 1.04, 38.29], [3.22, 1.26, 38.3], [5.95, 10.72, 38.09], [2.02, 3.4, 38.08], [1.11, 0.43, 36.95], [5.03, 1.85, 36.95], [7.79, 4.22, 36.74], [3.84, 3.99, 36.74], [5.18, 11.57, 35.65], [1.2, 2.5, 35.66], [7.87, 3.36, 35.53], [3.96, 10.74, 35.52], [6.65, 2.53, 35.4], [2.76, 11.6, 35.39], [4.03, 3.97, 34.31], [0.12, 4.22, 34.32], [3.12, 1.82, 34.08], [6.23, 0.76, 33.78], [5.65, 3.38, 32.82], [2.05, 10.97, 33.02], [4.17, 0.25, 32.1], [0.43, 0.91, 32.63], [2.13, 2.44, 31.82], [5.61, 11.31, 30.29], [4.54, 0.48, 30.69], [0.74, 1.97, 31.62], [3.37, 12.07, 29.77], [7.66, 3.1, 31.77], [0.57, 1.37, 30.26], [5.02, 1.86, 30.43], [7.82, 4.82, 30.16], [3.74, 4.08, 30.16]], "largest_force_eV_per_A": 0.074}, "notes_on_the_results": {"warnings": ["The slab of Gd₃BiO₃ carries a field, by which its levels are put 0.47 eV higher at the interface than in its middle. The values are less sure for that.", "Alone, the slab of Gd₃BiO₃ has states deep in its gap, as a face that isn't fully reconstructed does. Its bare levels, the dipole and the work may therefore be far from a real surface's, and so may the line-up where the crystals hardly bond.", "In r²SCAN's narrower gaps the two crystals' bands overlap, so charge that passes between them may make the offsets too small.", "The joined cell has rearranged, moving an atom of O in Ag₂SO₄ by 1.8 Å, and another search could end elsewhere."]}, "run_times": ["structure search with the learned potential PET-MAD and D3 (252 atoms): 917 s on 16 vCPUs (AMD EPYC).", "r²SCAN+rVV10 potentials and edges of a bulk crystal in our DFT code (14 atoms): 13 s on 16 vCPUs (Intel Xeon).", "HSE06 band edges of a bulk crystal in our DFT code (14 atoms): 165 s on 16 vCPUs (Intel Xeon).", "r²SCAN+rVV10 potentials and edges of a bulk crystal in our DFT code (14 atoms): 7 s on 16 vCPUs (AMD EPYC).", "HSE06 band edges of a bulk crystal in our DFT code (14 atoms): 24 s on 16 vCPUs (AMD EPYC).", "r²SCAN+rVV10 relaxation of a slab in our DFT code, 3 runs (112 to 252 atoms): 903 to 11,724 s each on 16 vCPUs (Intel Xeon).", "r²SCAN+rVV10 single point of a slab in our DFT code (252 atoms): 1,779 s on 60 vCPUs (Intel Xeon).", "r²SCAN+rVV10 single point of a slab in our DFT code (112 atoms): 545 s on 16 vCPUs (Intel Xeon).", "r²SCAN+rVV10 relaxation of a slab in our DFT code (140 atoms): 161 s on 16 vCPUs (AMD EPYC).", "r²SCAN+rVV10 single point of a slab in our DFT code (140 atoms): 184 s on 16 vCPUs (Intel Xeon)."]}